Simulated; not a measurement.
{"formula": "Ca2MnPt3", "space_group": "R-3m", "property": "magnetic ground state among collinear orders", "method": {"name": "r²SCAN", "program": "dft", "known_error": "On metals of V to Ni other than oxides and halides in our tests, it told rightly whether a magnet has a net moment or is an antiferromagnet in 82 of 96, made strong magnets' net moments 14% too large on average, and gave moments to 13 of 22 that have no magnetic order. Its competing phases and elements may have used one too. Put on one zero, their energies agreed within 0.13 meV per atom in nine of ten, but about one magnetic run in fifty ended in another state."}, "notes": ["The moments are spins alone, and a site's is that within a sphere whose radius is about 0.4 of its atom's shortest bond.", "The values with spin–orbit coupling rest on a further run, with no atom moved and the spins started along c. All the others leave it out.", "Plain r²SCAN's moments in the antiferromagnetic metals that we tested were about right where the measured ones are large, but 1 to 2 μB too high where those are about 2 μB or less. Plain r²SCAN also gives moments, small or large, to many metals that have no magnetic order."], "caution": "Some of these results are doubtful; see the notes after them.", "structure": {"cell": {"a": 5.585, "c": 12.476}, "sites": [["Ca", "6c", 0, 0, 0.3751], ["Mn", "3a", 0, 0, 0], ["Pt", "9d", 0.5, 0, 0.5]], "relaxed_in": "r²SCAN", "starting_structure": "a guess, made by putting other elements into another crystal's structure, and relaxing or resizing it with learned potentials"}, "values": {"magnetic_order": "antiferromagnetic", "kind_of_order_is_decided_in_this_method": true, "net_moment_μB_per_formula_unit": 0.0, "site_moments_μB": {"Mn": [3.93, -3.93]}, "with_spin_orbit": {"sizes_of_spin_moments_μB": {"Mn": 3.92}}, "without_it_on_the_same_k_points": {"sizes_of_spin_moments_μB": {"Mn": 3.93}}, "list_of_orders": [{"order": "the ground state's order (spins opposed in all of the Mn–Mn pairs at 5.26 Å)", "energy_meV_per_magnetic_atom": -17.8}, {"order": "spins opposed in 2/3 of the Mn–Mn pairs at 5.26 Å", "energy_meV_per_magnetic_atom": -11.1}, {"order": "parallel spins", "energy_meV_per_magnetic_atom": 0}, {"order": "spins opposed in 1/3 of the Mn–Mn pairs at 5.26 Å", "energy_meV_per_magnetic_atom": 7.6}]}, "ground_state": {"method": "r²SCAN", "program": "dft", "energy_above_hull_meV_per_atom": 0}, "notes_on_the_results": {"notes": ["By their coarse meshes of k-points, the list's energies can be several meV off.", "Spins are opposed in all of the Mn–Mn pairs at 5.26 Å and in none at 5.59 Å. The spins form alternating (001) layers, 4.2 Å apart.", "This is the lowest state found from four collinear starts. The list's distances and energies, per Mn, are from rougher runs with fewer k-points, on the structure relaxed from parallel spins. With the full k-points, and relaxed only where that promised a gain, this state lies 24 meV per Mn below parallel spins. Relaxing this order promised next to no gain, so its structure is the one to which the parallel start relaxed."]}}